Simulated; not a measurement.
{"formula": "Mg3Ta2O8", "space_group": "C2/c", "property": "band gap", "method": {"name": "HSE06, without phonons or spin–orbit coupling, but for the values that name the coupling", "program": "dft"}, "notes": ["HSE06's band edges were sought on its k-mesh, at points where the ground state's bands lie at or near their edges, and where its own levels pointed to a narrower gap. So a place that symmetry doesn't fix is usually taken from those bands, and is only rough.", "The change that spin–orbit coupling makes to the gap is from HSE06 made self-consistent with it.", "Coordinates of k are in the reciprocal axes of the conventional cell."], "caution": "The crystal's structure or ground state is in some doubt; see the notes after the results.", "structure": {"cell": {"a": 8.895, "b": 8.407, "c": 9.479, "beta": 115.39}, "sites": [["Mg", "4e", 0, 0.2439, 0.25], ["Mg", "8f", 0.1576, 0.4708, 0.9941], ["Ta", "8f", 0.0821, 0.1421, 0.6271], ["O", "8f", 0.0358, 0.1002, 0.105], ["O", "8f", 0.0579, 0.3624, 0.582], ["O", "8f", 0.1488, 0.1423, 0.8548], ["O", "8f", 0.1966, 0.383, 0.3506]], "relaxed_in": "r²SCAN", "starting_structure": "a guess, made by putting other elements into another crystal's structure, and relaxing or resizing it with learned potentials"}, "values": {"band_gap_eV": 6.26, "gap_type": "indirect, but nearly direct", "valence_top_at": "near k = (0.04, 0, 0.25)", "conduction_bottom_at": "near k = (0, 0.48, 0)", "least_direct_gap_eV": 6.28, "least_direct_gap_at": "near k = (0.03, 0, 0.23)", "band_gap_with_spin_orbit_eV": 6.23, "gap_type_with_spin_orbit": "direct, or nearly so", "least_direct_gap_with_spin_orbit_eV": 6.23}, "ground_state": {"method": "r²SCAN", "program": "dft", "energy_above_hull_meV_per_atom": 57, "band_gap_eV": 5.11, "band_gap_with_spin_orbit_eV": 5.08, "magnetic_order": "none"}, "notes_on_the_results": {"notes": ["The remaining notes are on the crystal's structure and ground state.", "Learned potentials relaxed some other structures of this formula and put them higher, and DFT didn't calculate them, so one may still be lower."], "on_the_method": {"known_error": "In our tests on 35 oxides of early transition metals to which it gave over 4 eV, HSE06's gap was always wider than the measured one, mostly an edge of absorption, by 1.0 eV on average."}}, "run_times": {"this_property": ["HSE06 single point with band energies, 2 runs (26 atoms, bands at 3 k-points): 20 s (12 k-points) and 24 s (18 k-points) on 16 vCPUs (AMD EPYC).", "HSE06+SOC single point with band energies (26 atoms, 12 k-points, bands at 3 k-points): 92 s on 32 vCPUs (AMD EPYC).", "Together these used 61 vCPU-minutes."]}}